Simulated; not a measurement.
{"formula": "Y8GeBi3Te4", "space_group": "R-3m", "property": "Bader charges", "method": {"name": "r²SCAN+rVV10, with Bader's analysis of the density", "program": "our DFT code", "known_error": "In our tests on over 100 crystals, our DFT code's and VASP's mean charges of an element differed by 0.01 e in the median, and by about 0.3 e at most, in perchlorates, where our DFT code's match a calculation with all the electrons."}, "notes": ["Sites are numbered by element in the order of the structure's list, and are given only where an element's atoms differ by 0.05 e or more.", "A Bader charge is not an oxidation state: in a salt it's usually smaller, and in an alloy it also counts how the atoms share the space.", "Our own script averages the atoms' charges, and gives any maximum of the density on a bond between two like atoms of a non-metal or metalloid to those atoms.", "Electrons between the atoms, as in an electride, count as an atom's unless the density has a maximum there.", "The values leave out spin–orbit coupling."], "structure": {"cell": {"a": 8.742, "c": 21.353}, "sites": [["Y", "6c", 0, 0, 0.2513], ["Y", "18h", 0.158, 0.842, 0.0779], ["Ge", "3a", 0, 0, 0], ["Bi", "9e", 0.5, 0, 0], ["Te", "3b", 0, 0, 0.5], ["Te", "9d", 0.5, 0, 0.5]], "relaxed_in": "r²SCAN+rVV10", "starting_structure": "a guess, made by putting other elements into a known structure and scaling its cell"}, "values": {"mean_charges_e": {"Y": 1.69, "Ge": -2.22, "Bi": -1.77, "Te": -1.5}, "charges_of_unlike_sites_e": {"Te1": -1.43, "Te2": -1.52}, "mean_basin_volumes_Å3": {"Y": 17.2, "Ge": 37.4, "Bi": 42.9, "Te": 42.0}}, "ground_state": {"method": "r²SCAN+rVV10", "program": "our DFT code", "energy_above_hull_meV_per_atom": 15, "magnetic_order": "none"}, "run_times": {"this_property": ["Our DFT code, r²SCAN+rVV10 single point with Bader charges (16 atoms, 8×8×8 k-mesh): 45 s on 16 vCPUs (Intel Xeon)."]}}